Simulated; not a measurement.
{"formula": "RaAl2S4", "space_group": "Cccm", "property": "effective masses", "method": {"name": "r²SCAN+rVV10 without spin–orbit coupling or phonons, as the bare bands' conductivity masses, averaged over each edge's carriers at 300 K", "program": "The DFT code and BoltzTraP2 26.3.1", "known_error": "In our tests against HSE06 with spin–orbit coupling, r²SCAN's mean masses were 8% off for the electrons of 12 semiconductors and 13% off for the holes of nine, which were mostly too light."}, "notes": ["A carrier's mass is the harmonic mean over directions.", "The distance to the next band is the least at one k-point, among the states within 0.1 eV of the edge.", "Spin–orbit coupling on its heavy atoms can change the masses markedly.", "Coordinates of k are in the reciprocal axes of the conventional cell.", "The remaining notes are on the crystal's structure and ground state.", "Nearly all the compounds of Ra from which the hull is built are copies of like elements' compounds, so a missing competing phase is likelier than usual.", "The gap in r²SCAN+rVV10 is typically 20 to 30% too narrow, by our tests."], "structure": {"cell": {"a": 5.906, "b": 11.182, "c": 11.238}, "sites": [["Ra", "4a", 0, 0, 0.25], ["Al", "8l", 0.0006, 0.2573, 0], ["S", "8k", 0.25, 0.25, 0.1525], ["S", "8l", 0.2395, 0.9028, 0]], "relaxed_in": "r²SCAN+rVV10", "starting_structure": "a guess, made by putting other elements into another crystal's structure, with its cell estimated from like compounds, by learned potentials and a fit to DFT's volumes"}, "values": {"electron_mass_mₑ": 0.68, "electron_masses_by_direction_mₑ": {"along a": 0.47, "along b": 0.6, "along c": 1.6}, "electron_density_of_states_mass_mₑ": 0.88, "effective_density_of_conduction_states_at_300_K_per_cm3": 2.1e+19, "conduction_bottom_at": "near k = (0, 0, 0.11)", "distance_to_the_next_conduction_band_eV": 0.09, "hole_mass_mₑ": 2.0, "hole_masses_by_direction_mₑ": {"along a": 1.5, "along b": 2.0, "along c": 2.8}, "hole_density_of_states_mass_mₑ": 3.0, "effective_density_of_valence_states_at_300_K_per_cm3": 1.3e+20, "valence_top_at": "near k = (0, 0, 0.11)", "distance_to_the_next_valence_band_eV": 0.0}, "ground_state": {"method": "r²SCAN+rVV10", "program": "dft", "energy_above_hull_meV_per_atom": 0, "magnetic_order": "none"}, "run_times": {"this_property": ["r²SCAN+rVV10 single point with band energies, 6 runs (14 atoms, 24 k-points): from 9 s (bands at 122 k-points) to 57 s (bands at 320 k-points) on 16 vCPUs, summing to 2.6 min.", "BoltzTraP2, band interpolation and Boltzmann transport (14 atoms, 8 bands, 562 irreducible k-points): 12 s on 4 vCPUs (AMD EPYC).", "Together these used 43 vCPU-minutes."]}}